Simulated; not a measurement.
{"series": "Adsorption of the compounds MCl3 on fluorinated α-Al₂O₃(0001), with 15.3 bridging F per nm², beyond DFT", "what_changes": "the central atom M", "about": "These values are gathered from the members' own records, and the series may have further members that aren't given here. A pair of members is compared in the methods that have both. The methods disagree on it if two put it in opposite orders, each by more than any stated margin, and it's otherwise too close to tell if one is within that margin. Signs are counted likewise. A percentage is null where the mean size is within the margin. Agreement between methods doesn't show that they're right.", "quantities": [{"quantity": "adsorption energy, in eV", "methods_and_checks": ["Plane-wave PAW DFT, with one adsorbate in a periodic slab's cell. A learned potential proposed the poses, r²SCAN+rVV10 relaxed the best, and the other functionals took its lowest structure, which they relaxed again on metals and left as it was elsewhere, so another form may be lower in them. Each value is for the lowest structure found in which the adsorbate stays whole, counted from the clean slab and the free adsorbate, and is negative for binding. A member that reacted in every start, or in effect in its lowest structure, is missing. Reactions weren't searched for and no barrier was calculated, so a member with no remark on a lower product may be only metastable too. Members can also differ in their cell, as each one's coverage shows, and unlike surfaces in their slab's thickness and in how fully they're ended. The methods beyond DFT are single points on r²SCAN+rVV10's structures. The RPA takes the whole slab and PBEsol's orbitals, and rSE adds renormalised single excitations. A CCSD(T)-corrected value is RPA+rSE's on the slab, or failing that r²SCAN+rVV10's, plus CCSD(T)'s difference from it on a capped cluster."], "members": [{"member": "BCl3", "note": "0.7 per nm²; no bond to the surface; in r²SCAN+rVV10 its class is unchecked against measurements; in RPA+rSE its class is unchecked against measurements", "RPA+rSE": -0.25, "RPA": -0.2, "r²SCAN+rVV10": -0.31, "rev-vdW-DF2": -0.26, "RPBE-D3": -0.29, "HSE06-D3": -0.39, "ωB97M-V": -0.34}, {"member": "AlCl3", "note": "0.7 per nm²; no bond to the surface; counted from the monomer, though its vapour can be largely dimers; in r²SCAN+rVV10 its class is unchecked against measurements; in RPA+rSE its class is unchecked against measurements", "RPA+rSE": -0.33, "RPA": -0.23, "r²SCAN+rVV10": -0.41, "rev-vdW-DF2": -0.31, "RPBE-D3": -0.31, "HSE06-D3": -0.53, "ωB97M-V": -0.44}], "agreement": {"margin": 0.05, "all methods": {"on_each_member's_sign": {"agree": 2, "disagree": 0}, "on_each_pair's_order": {"agree": 0, "disagree": 0, "too_close_to_tell": 1}}, "RPA against RPA+rSE": {"on_each_member's_sign": {"agree": 2, "disagree": 0}, "on_each_pair's_order": {"agree": 0, "disagree": 0, "too_close_to_tell": 1}, "mean_difference": 0.075, "mean_absolute_difference_as_percent_of_the_mean_size": 25.9, "mean_absolute_difference_in_changes_between_members_as_percent_of_their_mean_size": 62.5}, "r²SCAN+rVV10 against RPA+rSE": {"on_each_member's_sign": {"agree": 2, "disagree": 0}, "on_each_pair's_order": {"agree": 1, "disagree": 0}, "mean_difference": -0.07, "mean_absolute_difference_as_percent_of_the_mean_size": 24.1, "mean_absolute_difference_in_changes_between_members_as_percent_of_their_mean_size": 25.0}, "rev-vdW-DF2 against RPA+rSE": {"on_each_member's_sign": {"agree": 2, "disagree": 0}, "on_each_pair's_order": {"agree": 0, "disagree": 0, "too_close_to_tell": 1}, "mean_difference": 0.005, "mean_absolute_difference_as_percent_of_the_mean_size": 5.2, "mean_absolute_difference_in_changes_between_members_as_percent_of_their_mean_size": 37.5}, "RPBE-D3 against RPA+rSE": {"on_each_member's_sign": {"agree": 2, "disagree": 0}, "on_each_pair's_order": {"agree": 0, "disagree": 0, "too_close_to_tell": 1}, "mean_difference": -0.01, "mean_absolute_difference_as_percent_of_the_mean_size": 10.3, "mean_absolute_difference_in_changes_between_members_as_percent_of_their_mean_size": 75.0}, "HSE06-D3 against RPA+rSE": {"on_each_member's_sign": {"agree": 2, "disagree": 0}, "on_each_pair's_order": {"agree": 1, "disagree": 0}, "mean_difference": -0.17, "mean_absolute_difference_as_percent_of_the_mean_size": 58.6, "mean_absolute_difference_in_changes_between_members_as_percent_of_their_mean_size": 75.0}, "ωB97M-V against RPA+rSE": {"on_each_member's_sign": {"agree": 2, "disagree": 0}, "on_each_pair's_order": {"agree": 1, "disagree": 0}, "mean_difference": -0.1, "mean_absolute_difference_as_percent_of_the_mean_size": 34.5, "mean_absolute_difference_in_changes_between_members_as_percent_of_their_mean_size": 25.0}}}]}